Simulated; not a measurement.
{"formula": "Ba2CdSi2O7", "space_group": "P-42_1m", "property": "effective masses", "method": {"name": "r²SCAN without spin–orbit coupling or phonons, as the bare bands' conductivity masses, averaged over each edge's carriers at 300 K", "program": "The DFT code and BoltzTraP2 26.3.1", "known_error": "In our tests against HSE06 with spin–orbit coupling, r²SCAN's mean masses were 8% off for the electrons of 12 semiconductors and 13% off for the holes of nine, which were mostly too light."}, "notes": ["A carrier's mass is the harmonic mean over directions.", "The distance to the next band is the least at one k-point, among the states within 0.1 eV of the edge.", "The remaining notes are on the crystal's structure and ground state.", "The gap in r²SCAN is typically 20 to 30% too narrow, by our tests."], "structure": {"cell": {"a": 8.499, "c": 5.382}, "sites": [["Ba", "4e", 0.1655, 0.6655, 0.4904], ["Cd", "2a", 0, 0, 0], ["Si", "4e", 0.3669, 0.8669, 0.0549], ["O", "2c", 0, 0.5, 0.8578], ["O", "4e", 0.3585, 0.8585, 0.7576], ["O", "8f", 0.0757, 0.2076, 0.8008]], "relaxed_in": "r²SCAN", "starting_structure": "a guess, made by putting other elements into another crystal's structure, and relaxing or resizing it with learned potentials"}, "values": {"electron_mass_mₑ": 0.49, "electron_masses_by_direction_mₑ": {"in the ab plane": 0.45, "along c": 0.6}, "electron_density_of_states_mass_mₑ": 0.49, "effective_density_of_conduction_states_at_300_K_per_cm3": 8.6e+18, "conduction_bottom_at": "Γ", "distance_to_the_next_conduction_band_eV": 1.56, "hole_mass_mₑ": 2.8, "hole_masses_by_direction_mₑ": {"in the ab plane": 4.3, "along c": 1.6}, "hole_density_of_states_mass_mₑ": 2.9, "effective_density_of_valence_states_at_300_K_per_cm3": 1.3e+20, "valence_top_at": "Z", "distance_to_the_next_valence_band_eV": 0.04}, "ground_state": {"method": "r²SCAN", "program": "dft", "energy_above_hull_meV_per_atom": 0, "magnetic_order": "none"}, "run_times": {"this_property": ["r²SCAN single point with band energies, 5 runs (24 atoms, 24 k-points): from 17 s (bands at 88 k-points) to 1.7 min (bands at 320 k-points) on 16 vCPUs, summing to 3.5 min.", "r²SCAN single point with band energies (24 atoms, 24 k-points, bands at 17 k-points): 40 s on 4 vCPUs (Intel Xeon).", "BoltzTraP2, band interpolation and Boltzmann transport (24 atoms, 7 bands, 200 irreducible k-points): 5 s on 4 vCPUs (AMD EPYC).", "Together these used 60 vCPU-minutes."]}}